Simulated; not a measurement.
{"formula": "Sr4AlSi3", "space_group": "Pmm2", "property": "Bader charges", "method": {"name": "r²SCAN, with Bader's analysis of the density", "program": "our DFT code", "known_error": "In our tests on over 100 crystals, our DFT code's and VASP's mean charges of an element differed by 0.01 e in the median, and by about 0.3 e at most, in perchlorates, where our DFT code's match a calculation with all the electrons."}, "notes": ["Sites are numbered by element in the order of the structure's list, and are given only where an element's atoms differ by 0.05 e or more.", "A Bader charge is not an oxidation state: in a salt it's usually smaller, and in an alloy it also counts how the atoms share the space.", "Our own script averages the atoms' charges, and gives any maximum of the density on a bond between two like atoms of a non-metal or metalloid to those atoms.", "Electrons between the atoms, as in an electride, count as an atom's unless the density has a maximum there."], "structure": {"cell": {"a": 4.173, "b": 4.816, "c": 11.599}, "sites": [["Sr", "1a", 0, 0, 0], ["Sr", "1b", 0, 0.5, 0.4864], ["Sr", "1c", 0.5, 0, 0.2688], ["Sr", "1d", 0.5, 0.5, 0.7744], ["Al", "1a", 0, 0, 0.6883], ["Si", "1b", 0, 0.5, 0.1949], ["Si", "1c", 0.5, 0, 0.5618], ["Si", "1d", 0.5, 0.5, 0.0727]], "relaxed_in": "r²SCAN", "starting_structure": "a guess, made by putting other elements into another crystal's structure, and relaxing or resizing it with learned potentials"}, "values": {"mean_charges_e": {"Sr": 1.3, "Al": -0.27, "Si": -1.64}, "charges_of_unlike_sites_e": {"Si1": -1.29, "Si2": -2.36, "Si3": -1.28}, "mean_basin_volumes_Å3": {"Sr": 22.0, "Al": 31.8, "Si": 37.7}}, "ground_state": {"method": "r²SCAN", "program": "our DFT code", "energy_above_hull_meV_per_atom": 18, "magnetic_order": "none"}, "run_times": {"this_property": ["Our DFT code, r²SCAN single point with Bader charges (8 atoms, 378 k-points): 25 s on 4 vCPUs (AMD EPYC)."]}}